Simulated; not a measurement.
{"formula": "VMnRu4Si2", "space_group": "R-3m", "property": "Bader charges", "method": {"name": "r²SCAN, with Bader's analysis of the density", "program": "our DFT code", "known_error": "In our tests on over 100 crystals, our DFT code's and VASP's mean charges of an element differed by 0.01 e in the median, and by about 0.3 e at most, in perchlorates, where our DFT code's match a calculation with all the electrons."}, "notes": ["A Bader charge is not an oxidation state: in a salt it's usually smaller, and in an alloy it also counts how the atoms share the space.", "Our own script averages the atoms' charges, and gives any maximum of the density on a bond between two like atoms of a non-metal or metalloid to those atoms.", "Electrons between the atoms, as in an electride, count as an atom's unless the density has a maximum there.", "The remaining notes are on the crystal's structure and ground state.", "r²SCAN can give a metal moments that are too large, or that the real one lacks, and can choose the wrong order."], "values": {"mean_charges_e": {"V": 1.25, "Mn": 0.82, "Ru": -0.74, "Si": 0.44}, "mean_basin_volumes_Å3": {"V": 8.5, "Mn": 9.3, "Ru": 15.7, "Si": 11.0}}, "structure": {"cell": {"a": 4.169, "c": 20.447}, "sites": [["V", "3a", 0, 0, 0], ["Mn", "3b", 0, 0, 0.5], ["Ru", "6c", 0, 0, 0.1222], ["Ru", "6c", 0, 0, 0.3729], ["Si", "6c", 0, 0, 0.2483]], "relaxed_in": "r²SCAN", "starting_structure": "a guess, made by putting other elements into another crystal's structure, and relaxing or resizing it with learned potentials"}, "ground_state": {"method": "r²SCAN", "program": "our DFT code", "energy_above_hull_meV_per_atom": 0, "magnetic_order": "ferromagnetic"}, "run_times": {"this_property": ["Our DFT code, r²SCAN single point with Bader charges (8 atoms, 1,600 k-points, spin-polarised): 34 s on 16 vCPUs (AMD EPYC)."]}}